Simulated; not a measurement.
{"material": "amorphous Al₄₄Si₃₂Sc₂₄ oxide", "family": "silicate, aluminate and oxynitride glasses", "design": {"Al": 44, "Mg": 0, "Sr": 0, "La": 0, "Y": 0, "Sc": 24, "Ta": 0, "Ti": 0, "nitrogen": 0}, "nominal_atomic_percent": {"Al": 16.54, "Si": 12.03, "Sc": 9.02, "O": 62.41}, "method": "One small cell of this glass, which a learned potential quenched from the melt. r²SCAN in the DFT code relaxed the atoms without spin, in a cell whose volume the potential had set, and HSE06 was run on the result. A gap lies between a cell's highest filled and lowest empty levels at Γ, so tail and defect states count. The formation energy is from the elements' crystals and O₂ and N₂ molecules, with no correction. The quench is many orders of magnitude faster than any real melt's, and the glass has no hydrogen or pores, so a deposited film may be denser or lighter. This composition may crystallise or unmix when it is really melted.", "check_against_measurements": "None of these values has been checked against measurements.", "atoms_in_the_cell": {"Al": 13, "O": 48, "Sc": 7, "Si": 9}, "shows_crystalline_order": false, "formation_energy_ev_per_atom": -3.176, "r2scan_gap_ev": 4.041, "hse06_gap_ev": 5.394, "relaxation": {"converged": true, "steps": 7, "energy_change_ev": -0.1, "largest_force_left_ev_per_angstrom": 0.018}, "structure_from_the_learned_potential": {"cubic_cell_side_angstrom": 9.916, "positions_angstrom": {"Al": [[9.318, 8.873, 6.55], [2.258, 3.394, 4.54], [9.257, 0.136, 1.337], [3.461, 0.832, 6.602], [5.462, 5.496, 3.9], [0.633, 0.978, 4.013], [4.808, 3.316, 8.346], [8.008, 0.138, 4.563], [3.514, 7.418, 8.823], [3.8, 5.359, 6.121], [1.379, 5.027, 2.266], [3.98, 3.341, 1.861], [7.582, 2.877, 6.52]], "O": [[6.583, 9.49, 3.631], [3.361, 8.687, 2.139], [5.072, 4.799, 1.932], [9.648, 4.861, 2.951], [9.015, 6.599, 4.886], [4.429, 4.224, 4.652], [2.055, 4.939, 5.436], [6.117, 4.134, 9.455], [5.319, 6.315, 5.627], [2.332, 9.51, 6.874], [1.134, 4.995, 0.531], [9.204, 1.488, 0.204], [2.753, 8.053, 4.708], [8.636, 4.03, 5.775], [9.032, 0.74, 3.016], [7.623, 8.861, 5.919], [0.674, 7.594, 6.508], [9.745, 0.045, 5.234], [4.872, 0.231, 5.722], [9.461, 9.814, 7.998], [9.173, 6.881, 9.764], [2.175, 6.445, 2.752], [4.805, 7.08, 3.362], [4.049, 1.549, 8.156], [2.462, 3.709, 2.737], [1.044, 2.211, 8.26], [7.195, 5.091, 3.586], [3.089, 2.145, 5.496], [4.809, 2.094, 2.87], [3.229, 6.997, 7.045], [8.542, 7.178, 2.412], [3.598, 4.331, 7.567], [6.76, 6.492, 0.672], [7.401, 1.847, 4.997], [5.881, 3.022, 6.889], [1.87, 7.318, 9.362], [0.902, 9.361, 1.182], [4.422, 6.168, 9.567], [0.642, 5.275, 8.088], [5.774, 1.147, 0.117], [7.87, 9.047, 0.869], [4.332, 8.953, 8.987], [7.41, 2.495, 2.006], [3.174, 0.819, 0.661], [0.585, 2.685, 4.341], [2.051, 0.752, 3.098], [8.272, 2.28, 8.02], [3.687, 3.354, 0.088]], "Sc": [[8.539, 3.178, 3.715], [6.184, 0.85, 2.173], [7.366, 2.554, 0.051], [2.054, 3.799, 8.837], [5.736, 8.372, 5.181], [5.1, 2.255, 4.942], [0.174, 5.443, 6.098]], "Si": [[2.311, 9.858, 1.745], [3.243, 7.509, 3.231], [0.7, 6.246, 9.417], [8.044, 7.429, 0.894], [9.612, 1.395, 8.505], [2.221, 8.047, 6.253], [5.556, 5.43, 0.475], [8.558, 6.011, 3.497], [4.329, 0.556, 9.456]]}}, "structure_relaxed_by_dft": {"cubic_cell_side_angstrom": 9.916, "positions_angstrom": {"Al": [[9.344, 8.901, 6.557], [2.314, 3.421, 4.541], [9.245, 0.155, 1.352], [3.46, 0.826, 6.593], [5.455, 5.493, 3.897], [0.675, 0.976, 4.02], [4.793, 3.334, 8.342], [8.019, 0.155, 4.568], [3.497, 7.415, 8.835], [3.804, 5.391, 6.126], [1.373, 5.027, 2.26], [3.98, 3.345, 1.852], [7.587, 2.883, 6.516]], "O": [[6.592, 9.497, 3.648], [3.363, 8.675, 2.121], [5.079, 4.79, 1.935], [9.648, 4.826, 2.973], [9.01, 6.584, 4.884], [4.414, 4.216, 4.652], [2.057, 4.962, 5.43], [6.109, 4.13, 9.458], [5.316, 6.334, 5.617], [2.305, 9.523, 6.826], [1.12, 5.014, 0.524], [9.19, 1.502, 0.204], [2.763, 8.02, 4.705], [8.665, 4.001, 5.742], [9.061, 0.784, 3.032], [7.644, 8.877, 5.934], [0.669, 7.595, 6.507], [9.755, 0.073, 5.24], [4.883, 0.238, 5.736], [9.485, 9.821, 8.018], [9.165, 6.908, 9.76], [2.163, 6.448, 2.735], [4.808, 7.067, 3.342], [4.039, 1.557, 8.143], [2.468, 3.719, 2.732], [1.052, 2.231, 8.27], [7.19, 5.085, 3.592], [3.116, 2.149, 5.495], [4.782, 2.078, 2.868], [3.224, 7.017, 7.054], [8.561, 7.151, 2.413], [3.589, 4.342, 7.563], [6.751, 6.5, 0.68], [7.393, 1.861, 4.994], [5.886, 3.024, 6.896], [1.856, 7.34, 9.373], [0.883, 9.368, 1.211], [4.398, 6.167, 9.597], [0.632, 5.301, 8.085], [5.745, 1.12, 0.113], [7.867, 9.045, 0.906], [4.327, 8.952, 8.942], [7.358, 2.401, 1.962], [3.163, 0.785, 0.648], [0.63, 2.686, 4.343], [2.088, 0.744, 3.109], [8.29, 2.29, 8.01], [3.672, 3.357, 0.089]], "Sc": [[8.604, 3.131, 3.75], [6.119, 0.804, 2.165], [7.321, 2.503, 0.027], [2.039, 3.823, 8.838], [5.766, 8.385, 5.223], [5.115, 2.237, 4.947], [0.177, 5.443, 6.091]], "Si": [[2.31, 9.844, 1.747], [3.25, 7.49, 3.216], [0.694, 6.266, 9.413], [8.047, 7.429, 0.907], [9.618, 1.408, 8.514], [2.216, 8.045, 6.244], [5.549, 5.431, 0.481], [8.558, 5.98, 3.505], [4.301, 0.551, 9.425]]}}, "run_times": ["a learned potential's quench at 7 K/ps in LAMMPS, 4 melts to a run, 4 runs (399 atoms): 4,162 to 4,212 s each on 4 vCPUs (AMD EPYC).", "a learned potential's quench of 6 small cells in LAMMPS (80 atoms): 238 s on 4 vCPUs (AMD EPYC).", "r²SCAN relaxation, 6 runs (77 to 80 atoms): 22 to 66 s each on 16 vCPUs (AMD EPYC, Intel Xeon).", "r²SCAN single point, 6 runs (77 to 80 atoms): 7 to 12 s each on 16 vCPUs (AMD EPYC, Intel Xeon).", "HSE06 single point, 6 runs (77 to 80 atoms): 12 to 17 s each on 16 vCPUs (AMD EPYC)."]}